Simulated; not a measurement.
{"property": "nucleation of a metal on a surface: a small cluster, flat against heaped", "metal": "Nb", "atoms": 4, "substrate": "Ta(110)", "series": ["Nb clusters on Ta(110), by the number of atoms", "Clusters of 4 atoms on Ta(110), by the metal", "Clusters of 4 Nb atoms, by the substrate"], "slab": "The slab was cut from the bulk crystal, and its lowest 48 atoms are held. Its cell has 96 atoms.", "method": "Plane-wave PAW DFT, with a dipole correction, a 3×3 k-mesh and 0.15 eV of Gaussian smearing, from which the energies are extrapolated to none. r²SCAN+rVV10 (cutoff 450 eV) chose the structures. RPBE (420 eV) and PBEsol (420 eV) relaxed those again wherever they give a value, with no wider search. Each of these has its own lattice constant. In the DFT code each final energy had a search for lower electronic states with collinear spins, which doesn't try every magnetic order. There is no spin–orbit, zero-point or thermal term, and no vibrations were calculated. The free atom is in each method's lowest state, which needn't be the real atom's.", "search": "The learned potentials PET-MAD-S v1.6.0 and PET-OMat-S v1.0.0 (with D3) relaxed 200 random, grown and altered starts, and any that split or came within 4.3 Å of its periodic image was dropped. r²SCAN+rVV10 at 450 eV on a 2×2 k-mesh shifted off Γ began to relax 7 of their low structures, and went on with 4, of which 2 had the full settings. A potential also chose some of the relaxations' steps, but every structure here ends on DFT's own forces (at most 0.06 eV/Å, or 0.08 in the other relaxed methods).", "definitions": "A cluster is heaped if an atom sits on top of others, or stands over 1.2 Å above one and clearly further from the slab, so an upright one counts. Any other is called flat, and can be tilted, puckered or even three-dimensional. Either may be a saddle. One under which a bond of the slab has parted counts apart, as reacted. Reactions, alloying and defects weren't searched for. But for their difference, the energies are of the lower of flat and heaped, and a positive binding is a gain.", "known_errors": "This method missed our own marks against measurements. In r²SCAN+rVV10, dimers' binding on metals had a median error of 47% (0.09 eV; always guessing the measured median gives 34%), too strong in 6 of 14, with the right sign in 10 of 11 changes over 0.1 eV. Lone atoms' binding, nearly all on metals, had a median error of 26% (0.53 eV; always guessing the measured median gives 15%), too strong in 21 of 26, with the right sign in 48 of 62 changes over 0.1 eV. Whether the flat cluster of six is the lower gave the observed wetting in 50 of 59 pairs, and wrongly said 'wets' in 9 and 'does not wet' in 0, while guessing that metals alone are wetted gets 50. No nitride, silica or passivated face was among these. A search of twice the effort from another seed, on 25 random pairs of this sort, ended over 0.1 eV lower for 8 of 129 structures and as much higher for 1 (by at most 1.2 eV, or 11% of that one's binding against free atoms). It found 6 forms that the first hadn't, and missed 3. With a denser mesh (and a metal one layer thicker) or a wider sheet, the binding per atom of 12 clusters of four against free atoms moved by at most 0.09 eV (2%). Heaped less flat moved by at most 0.11 eV (10% of its mean size), but for one case whose new search missed the lowest heap, by 2.0 eV.", "doubts": ["Some of these results are doubtful; see the notes after them."], "energies_eV": {"heaped less flat, for the whole cluster (positive if flat is lower)": {"r²SCAN+rVV10": 2.13, "RPBE": 1.97, "PBEsol": 2.1}, "binding per atom, against lone adatoms": {"r²SCAN+rVV10": 0.5, "RPBE": 0.57, "PBEsol": 0.69}, "binding of the last atom, against a lone adatom": {"r²SCAN+rVV10": 0.77, "RPBE": 0.85, "PBEsol": 1.04}, "energy per atom over the bulk metal": {"r²SCAN+rVV10": 0.44, "RPBE": 0.37, "PBEsol": 0.51}, "binding per atom, against free atoms": {"r²SCAN+rVV10": 6.32, "RPBE": 6.02, "PBEsol": 7.19}, "binding against two clusters, of 2 and 2 atoms": {"r²SCAN+rVV10": 0.93, "RPBE": 0.9, "PBEsol": 1.16}}, "agreement_on_the_sign": {"heaped less flat, for the whole cluster (positive if flat is lower)": "all 3 methods agree", "binding per atom, against lone adatoms": "all 3 methods agree"}, "structures_in_r²SCAN+rVV10": {"surface_cell_ang": [[11.41, -8.07], [7.61, 10.76]], "flat": {"shape": "planar", "raised_atoms": 0, "distances_between_neighbours_ang": [2.67, 2.68, 2.68, 2.68, 3.03], "each_atom's_nearest_in_the_slab_ang": ["Ta 2.65, Ta 2.80", "Ta 2.65, Ta 2.80", "Ta 2.64, Ta 2.64", "Ta 2.64, Ta 2.64"], "heights_over_the_clean_slab's_highest_atom_but_H_ang": [2.13, 2.13, 2.09, 2.09], "largest_move_of_a_slab_atom_but_H_ang": 0.06, "bader_charge_e": -0.24, "atoms'_Hirshfeld_moments_muB": [0.0, 0.0, 0.0, 0.0], "moment_of_the_cell_muB": 0.0, "work_function_eV": 4.12, "binding_within_the_cluster_lifted_off_and_frozen_eV": 9.2, "binding_of_that_frozen_cluster_to_the_slab_eV": 16.07, "distance_to_its_periodic_image_ang": 9.6, "atoms_from_its_middle_ang": ["Nb -0.87 -1.24 0.02", "Nb 0.87 1.24 0.02", "Nb 1.81 -1.28 -0.02", "Nb -1.81 1.27 -0.02"], "nearest_slab_atoms_ang": ["Ta 2.86 0.03 -2.06", "Ta -2.86 -0.03 -2.06", "Ta -0.92 2.71 -2.06", "Ta 0.92 -2.71 -2.06", "Ta 0.00 0.00 -2.16", "Ta 1.93 2.73 -2.10", "Ta -1.93 -2.73 -2.10", "Ta -3.82 2.70 -2.06", "Ta 3.82 -2.70 -2.06"]}, "heaped": {"shape": "three-dimensional", "raised_atoms": 1, "distances_between_neighbours_ang": [2.4, 2.41, 2.41, 2.98, 2.98, 3.14], "each_atom's_nearest_in_the_slab_ang": ["Ta 2.65, Ta 2.73, Ta 2.98", "Ta 2.71, Ta 2.71, Ta 2.86", "Ta 2.65, Ta 2.73, Ta 2.98", "Ta 3.90"], "heights_over_the_clean_slab's_highest_atom_but_H_ang": [2.08, 2.09, 2.08, 3.73], "largest_move_of_a_slab_atom_but_H_ang": 0.1, "bader_charge_e": 0.09, "atoms'_Hirshfeld_moments_muB": [0.0, 0.0, 0.0, 0.0], "moment_of_the_cell_muB": 0.0, "work_function_eV": 4.25, "binding_within_the_cluster_lifted_off_and_frozen_eV": 10.2, "binding_of_that_frozen_cluster_to_the_slab_eV": 12.95, "distance_to_its_periodic_image_ang": 10.0, "atoms_from_its_middle_ang": ["Nb -1.58 -0.80 -0.42", "Nb 1.39 -0.98 -0.40", "Nb 0.23 1.76 -0.42", "Nb -0.04 0.03 1.24"], "nearest_slab_atoms_ang": ["Ta -0.82 0.58 -2.54", "Ta 0.09 -2.18 -2.46", "Ta 2.09 0.64 -2.46", "Ta 1.05 3.34 -2.49", "Ta -2.80 -2.11 -2.49", "Ta 3.02 -2.14 -2.46", "Ta -1.83 3.30 -2.46", "Ta -3.72 0.62 -2.46"]}}, "lone_adatom": {"binding_against_the_free_atom_eV": {"r²SCAN+rVV10": 5.81, "RPBE": 5.45, "PBEsol": 6.5}, "in_r²SCAN+rVV10": {"each_atom's_nearest_in_the_slab_ang": ["Ta 2.58, Ta 2.58, Ta 2.94, Ta 2.94"], "heights_over_the_clean_slab's_highest_atom_but_H_ang": [1.87], "largest_move_of_a_slab_atom_but_H_ang": 0.09, "bader_charge_e": -0.06, "atoms'_Hirshfeld_moments_muB": [1.2], "moment_of_the_cell_muB": 1.0, "work_function_eV": 4.64}}, "free_atom's_unpaired_electrons": {"r²SCAN+rVV10": 5.0, "RPBE": 5.0, "PBEsol": 5.0}, "bulk_metal_cohesive_energy_eV": {"r²SCAN+rVV10": 6.76, "RPBE": 6.39, "PBEsol": 7.7}, "clean_slab_in_r²SCAN+rVV10": {"work_function_eV": 4.99}, "other_runs": "Those of the lone adatom, the clean slab and the other references are in this pair's record of two atoms, and each smaller cluster's in its own.", "notes_on_the_results": {"doubts": ["The program questioned the state or energy of the free atom in PBEsol (fractionally_occupied_shell)."]}, "run_times": ["search for a cluster's structures on the learned potential PET-MAD-S v1.6.0 (100 atoms): 389 s on 8 vCPUs (AMD EPYC).", "search for a cluster's structures on the learned potential PET-OMat-S v1.0.0 (100 atoms): 179 s on 8 vCPUs (Intel Xeon).", "r²SCAN+rVV10 points of a first look at a cluster (first steps chosen on PET-MAD-S v1.6.0, corrected to them), in the DFT code, 5 runs (100 atoms): 339 to 809 s each on 8 vCPUs (AMD EPYC, AMD EPYC 9755, Intel Xeon).", "r²SCAN+rVV10 points of a first look at a cluster (first steps chosen on PET-OMat-S v1.0.0, corrected to them), in the DFT code, 2 runs (100 atoms): 464 to 669 s each on 8 vCPUs (AMD EPYC 9755, Intel Xeon).", "r²SCAN+rVV10 points that relax a cluster (first steps chosen on PET-MAD-S v1.6.0, corrected to them), in the DFT code, 3 runs (100 atoms): 383 to 621 s each on 8 vCPUs (AMD EPYC 9755).", "r²SCAN+rVV10 points that relax a cluster, with the search for lower states (first steps chosen on PET-MAD-S v1.6.0, corrected to them), in the DFT code, 2 runs (100 atoms): 2,155 to 2,298 s each on 32 vCPUs (AMD EPYC, AMD EPYC 9755).", "RPBE points that relax a cluster, with the search for lower states (first steps chosen on PET-MAD-S v1.6.0, corrected to them), in the DFT code, 2 runs (100 atoms): 676 to 679 s each on 32 vCPUs (AMD EPYC).", "PBEsol points that relax a cluster, with the search for lower states (first steps chosen on PET-MAD-S v1.6.0, corrected to them), in the DFT code, 2 runs (100 atoms): 557 to 771 s each on 32 vCPUs (AMD EPYC, Intel Xeon).", "r²SCAN+rVV10 single points of a cluster lifted off its slab, with the search for lower states, in the DFT code, 2 runs (4 atoms): 315 to 328 s each on 8 vCPUs (AMD EPYC)."]}